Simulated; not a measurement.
{"material": "amorphous As₃₉Ge₁₇Te₃₉.₂Se₄.₈", "family": "chalcogenide glasses", "design": {"Ge": 17, "As": 39, "Sb": 0, "Si": 0, "Ga": 0, "chalcogens": {"Te": 89, "Se": 11}}, "nominal_atomic_percent": {"As": 39, "Ge": 17, "Te": 39.16, "Se": 4.84}, "method": "One small cell of this glass, which a learned potential quenched from the melt. r²SCAN-D3 in the DFT code relaxed the atoms without spin, in a cell whose volume the potential had set, and HSE06 was run on the result. A gap lies between a cell's highest filled and lowest empty levels at Γ. The gap without tail states leaves about four orbitals per hundred atoms out of each band. The formation energy is from the elements' crystals, with no correction. The quench is many orders of magnitude faster than any real melt's, and the glass has no hydrogen or pores, so a deposited film may be denser or lighter. This composition may crystallise or unmix when it is really melted. In tests r²SCAN-D3 lowered the potential's resting cells by 20 to 75 meV/atom, so the potential's structures are approximate.", "check_against_measurements": "None of these values has been checked against measurements.", "atoms_in_the_cell": {"As": 32, "Ge": 14, "Se": 4, "Te": 32}, "shows_crystalline_order": false, "formation_energy_ev_per_atom": 0.089, "r2scan_gap_ev": 0.482, "r2scan_gap_without_tail_states_ev": 1.139, "hse06_gap_ev": 0.756, "hse06_gap_without_tail_states_ev": 1.464, "relaxation": {"converged": true, "steps": 20, "energy_change_ev": -3.403, "largest_force_left_ev_per_angstrom": 0.044}, "structure_from_the_learned_potential": {"cubic_cell_side_angstrom": 13.718, "positions_angstrom": {"As": [[9.037, 1.177, 3.316], [6.989, 7.494, 11.326], [10.478, 12.963, 12.051], [10.814, 9.981, 3.67], [4.03, 0.905, 13.292], [12.256, 13.522, 10.402], [12.808, 8.544, 12.419], [0.891, 11.085, 9.593], [12.432, 3.745, 10.81], [5.303, 7.854, 13.079], [6.21, 9.343, 9.874], [11.104, 12.401, 8.496], [2.822, 8.615, 1.812], [5.35, 5.576, 10.325], [13.244, 3.301, 5.513], [3.632, 6.907, 9.138], [12.005, 1.962, 9.137], [9.73, 1.396, 12.958], [1.12, 5.116, 4.722], [0.656, 9.773, 2.158], [3.803, 9.036, 10.387], [9.153, 12.935, 1.828], [7.577, 11.487, 3.185], [6.046, 13.255, 3.993], [6.158, 10.031, 0.158], [9.208, 11.373, 5.031], [13.284, 1.827, 3.474], [12.898, 7.78, 2.096], [11.422, 12.167, 2.513], [2.378, 3.567, 12.128], [5.038, 1.388, 9.756], [5.35, 7.355, 7.382]], "Ge": [[0.125, 5.816, 0.792], [11.042, 2.66, 2.823], [3.793, 3.528, 10.074], [3.908, 10.73, 1.021], [3.245, 13.453, 6.581], [6.283, 1.271, 7.511], [0.445, 5.382, 9.862], [11.869, 2.582, 12.925], [12.268, 12.491, 0.046], [0.108, 10.535, 13.556], [3.921, 12.354, 2.954], [7.444, 8.431, 2.977], [9.617, 2.478, 8.934], [12.995, 9.234, 10.053]], "Se": [[8.672, 1.215, 7.18], [6.481, 5.386, 8.228], [2.772, 10.062, 8.451], [9.535, 9.113, 1.818]], "Te": [[2.782, 0.193, 9.175], [10.824, 4.205, 4.948], [13.363, 7.302, 4.625], [10.5, 5.521, 10.85], [8.07, 9.594, 6.565], [10.288, 9.367, 12.509], [4.372, 6.319, 5.125], [13.319, 11.597, 7.346], [1.735, 4.391, 2.276], [4.665, 3.486, 13.402], [9.976, 4.982, 8.188], [8.126, 2.226, 11.036], [6.391, 13.665, 0.182], [6.354, 11.379, 11.643], [5.475, 2.972, 5.686], [11.314, 4.534, 0.878], [2.121, 11.822, 4.824], [8.568, 7.241, 5.127], [13.382, 7.34, 8.343], [5.772, 12.497, 6.538], [7.939, 4.747, 3.407], [4.029, 8.899, 4.146], [2.925, 2.054, 5.322], [2.027, 4.079, 8.202], [10.473, 10.024, 9.626], [13.709, 0.97, 0.002], [1.745, 6.162, 12.103], [7.237, 2.398, 1.836], [3.079, 0.936, 2.034], [6.623, 6.469, 1.306], [2.409, 11.438, 12.684], [12.002, 13.614, 4.699]]}}, "structure_relaxed_by_dft": {"cubic_cell_side_angstrom": 13.718, "positions_angstrom": {"As": [[8.817, 1.292, 3.234], [6.852, 7.667, 11.094], [10.555, 12.844, 12.221], [10.918, 10.1, 3.594], [4.028, 0.904, 13.538], [12.289, 13.451, 10.566], [12.882, 8.583, 12.668], [0.901, 11.244, 9.612], [12.623, 3.676, 11.051], [5.3, 8.019, 12.988], [5.901, 9.446, 9.706], [11.093, 12.396, 8.664], [2.989, 8.574, 1.771], [5.59, 5.743, 10.144], [13.008, 3.227, 5.551], [3.692, 6.744, 8.892], [11.969, 1.903, 9.374], [9.804, 1.247, 13.171], [0.948, 5.0, 4.812], [0.768, 9.541, 2.289], [3.539, 8.853, 10.147], [8.941, 13.023, 1.751], [7.614, 11.497, 3.224], [6.061, 13.288, 3.976], [6.294, 10.149, 0.086], [9.285, 11.434, 5.004], [13.219, 1.898, 3.49], [12.977, 7.626, 2.017], [11.218, 12.28, 2.429], [2.418, 3.493, 11.984], [5.669, 2.296, 9.486], [5.242, 7.279, 6.928]], "Ge": [[0.042, 5.651, 0.627], [10.912, 2.707, 2.998], [3.244, 2.904, 9.663], [4.052, 10.707, 1.046], [2.917, 13.131, 6.828], [6.345, 1.638, 7.157], [1.316, 5.622, 9.548], [11.837, 2.545, 13.062], [12.404, 12.463, 0.154], [0.296, 10.505, 0.041], [3.964, 12.411, 2.932], [6.663, 8.596, 2.677], [9.562, 2.401, 9.136], [13.045, 9.333, 10.248]], "Se": [[8.73, 1.27, 7.202], [6.759, 5.751, 7.973], [2.566, 10.069, 8.311], [9.684, 8.851, 1.891]], "Te": [[3.946, 0.385, 10.003], [10.583, 4.249, 5.066], [13.269, 7.173, 4.578], [10.556, 5.302, 11.174], [8.102, 9.67, 6.46], [10.4, 9.51, 13.17], [4.166, 6.057, 4.881], [13.297, 11.816, 7.406], [1.704, 4.491, 2.359], [4.699, 3.422, 13.188], [10.077, 4.893, 8.493], [8.106, 1.909, 11.237], [6.418, 13.657, 0.224], [6.264, 11.396, 11.437], [5.618, 3.261, 5.144], [11.156, 4.503, 0.993], [2.105, 11.782, 4.605], [8.098, 7.484, 4.72], [13.345, 7.388, 8.573], [5.663, 12.759, 6.54], [7.745, 4.631, 3.634], [4.108, 8.809, 4.14], [2.831, 1.858, 5.65], [1.459, 3.118, 7.768], [10.582, 10.049, 9.74], [0.03, 1.0, 0.227], [2.315, 6.108, 12.022], [7.287, 2.608, 1.604], [3.08, 1.041, 2.298], [6.393, 6.439, 1.076], [2.523, 11.41, 12.749], [11.958, 13.558, 4.61]]}}, "run_times": ["a learned potential's quench at 0.5 K/ps in LAMMPS, 4 melts to a run, 4 runs (399 to 401 atoms): 7,154 to 7,305 s each on 4 vCPUs (AMD EPYC).", "a learned potential's quench of 6 small cells in LAMMPS (82 atoms): 255 s on 4 vCPUs (AMD EPYC).", "r²SCAN-D3 relaxation, 6 runs (82 atoms): 124 to 353 s each on 16 vCPUs (AMD EPYC, Intel Xeon).", "r²SCAN-D3 single point, 6 runs (82 atoms): 15 to 26 s each on 16 vCPUs (AMD EPYC, Intel Xeon).", "HSE06 single point, 6 runs (82 atoms): 31 to 50 s each on 16 vCPUs (AMD EPYC, Intel Xeon)."]}